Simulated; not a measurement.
{"formula": "La5Rh3Al2", "space_group": "I2_13", "property": "plasma frequency and Fermi velocity", "method": {"name": "r²SCAN", "program": "The DFT code and BoltzTraP2 26.3.1", "known_error": "In our tests on 28 metals, its plasma frequencies missed the measured ones by 13% in the median and were mostly too high, most of all in the magnets Fe and FeSn, at 1.7 and 2.6 times the measured."}, "notes": ["BoltzTraP2 interpolated the bands from 176 irreducible k-points. The sums over the Fermi surface are at 300 K, without spin–orbit coupling. The plasma frequency is Drude's, unscreened. All electrons are taken to have one mean free path λ, which isn't calculated. Correlations that make electrons heavier are left out.", "These are the figures of the magnetic order that is given, and can change much with that order."], "caution": "The crystal's structure or ground state is in some doubt; see the notes after the results.", "structure": {"cell": {"a": 10.03}, "sites": [["La", "8a", 0.1055, 0.1055, 0.1055], ["La", "12b", 0.4458, 0, 0.25], ["Rh", "12b", 0.8655, 0, 0.25], ["Al", "8a", 0.2947, 0.2947, 0.2947]], "relaxed_in": "r²SCAN", "starting_structure": "a guess, made by putting other elements into another crystal's structure, and relaxing or resizing it with learned potentials"}, "values": {"plasma_frequency_eV": 1.72, "rms_fermi_velocity_1e5_m_per_s": 1.71, "resistivity_times_mean_free_path_1e-16_ohm_m2": 31.1, "spin_polarisation_of_current_percent": 10}, "ground_state": {"method": "r²SCAN", "program": "dft", "energy_above_hull_meV_per_atom": 0, "magnetic_order": "ferromagnetic"}, "notes_on_the_results": {"notes": ["The mean plasma frequency is 1.28 eV for the majority spin and 1.16 eV for the minority spin, which add in squares. In these sums the two spins have 0.57 and 0.42 states per eV and atom, with root-mean-square velocities of 1.67 and 1.76 × 10⁵ m/s. With one relaxation time, the current's spin polarisation is 10%, in favour of the majority spin.", "The remaining notes are on the crystal's structure and ground state.", "DFT often gives a metal weak moments that the real one lacks, so this one's may not be real."]}, "run_times": {"this_property": ["r²SCAN single point with band energies, 7 runs (20 atoms, 6×6×6 k-mesh, spin-polarised): from 58 s (bands at 18 k-points) to 5.0 min (bands at 320 k-points) on 16 vCPUs (AMD EPYC), summing to 21 min.", "BoltzTraP2, band interpolation and Boltzmann transport, 4 runs (20 atoms): from 4 s (20 bands, 18 irreducible k-points) to 4 s (19 bands, 176 irreducible k-points) on 4 vCPUs, summing to 16 s.", "Together these used 5.7 vCPU-hours."]}}